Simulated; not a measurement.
{"formula": "AsP2O7", "space_group": "P1", "property": "orbital make-up of the electronic states", "method": {"name": "r²SCAN, with Löwdin's projections of the states", "program": "our DFT code", "known_error": "In our tests on 61 crystals, our DFT code and VASP agreed within 0.05 eV on a centre and 1 point on a share nine times in ten, but another choice of orbitals often changes a share by 10 to 60% of itself, and typically moves a centre by 0.1 eV, or by 0.3 for an early metal's d and 0.7 for a metal's p."}, "notes": ["Our DFT code projects the states on free atoms' orbitals, made orthogonal by Löwdin's method, and our own script averages over energy, so counts and shares are approximate.", "A shell's centre is the mean energy of the middle 80% of its filled states, over all its element's atoms, and its marks are the means around their 10% and 90% points. Its count includes its share of the bonds, so a formally empty shell has one too.", "Energies are from the valence-band top, and states are counted down to −12 eV, or −17 for As 4s. A shell may have gaps between its marks, so its centre is a mean and needn't be a level. Weight in a distant band can pull a mark far out, and the centre too.", "The shares of the highest filled and the lowest empty state are means over any states that are degenerate with them. Those within 0.3 eV can differ, since a flatter band nearby can outweigh that state.", "The rest of the states lies in shells that aren't named, such as most elements' outer s, or in no orbital, as between the atoms.", "The remaining notes are on the crystal's structure and ground state.", "The gap in r²SCAN is typically 20 to 30% too narrow, by our tests."], "caution": "Some of these results are doubtful; see the notes after them.", "values": {"filled_shells": {"As 4s": {"electrons_per_atom": 1.2, "centre_eV": -8.71, "lower_mark_eV": -13.5, "upper_mark_eV": -0.3}, "As 4p": {"electrons_per_atom": 1.4, "centre_eV": -7.0, "lower_mark_eV": -10.3, "upper_mark_eV": -2.3}, "P 3p": {"electrons_per_atom": 1.1, "centre_eV": -6.49, "lower_mark_eV": -10.1, "upper_mark_eV": -2.6}, "O 2p": {"electrons_per_atom": 4.9, "centre_eV": -3.94, "lower_mark_eV": -8.6, "upper_mark_eV": -1.4}}, "shares_within_0.3_eV_of_the_valence_band_top_percent": {"O 2p": 69, "As 4s": 19, "As 4p": 5, "P 3p": 2, "the rest": 5}, "shares_within_0.3_eV_of_the_conduction_band_bottom_percent": {"As 4s": 38, "O 2p": 33, "P 3p": 6, "As 4p": 3, "the rest": 21}, "shares_of_the_highest_filled_state_percent": {"O 2p": 70, "As 4s": 19, "As 4p": 5, "P 3p": 1, "the rest": 4}, "shares_of_the_lowest_empty_state_percent": {"As 4s": 36, "O 2p": 31, "As 4p": 5, "P 3p": 2, "the rest": 25}}, "structure": {"cell": {"a": 4.667, "b": 6.899, "c": 8.145, "alpha": 88.26, "beta": 89.16, "gamma": 72.87}, "sites": [["As", "1a", 0, 0, 0], ["As", "1a", 0.4807, 0.5653, 0.5154], ["P", "1a", 0.0272, 0.3782, 0.7637], ["P", "1a", 0.4215, 0.1995, 0.1957], ["P", "1a", 0.6228, 0.7565, 0.8367], ["P", "1a", 0.8432, 0.8276, 0.3274], ["O", "1a", 0.07, 0.1634, 0.8404], ["O", "1a", 0.0776, 0.8184, 0.4505], ["O", "1a", 0.1449, 0.1231, 0.1585], ["O", "1a", 0.3116, 0.4317, 0.7615], ["O", "1a", 0.331, 0.4066, 0.2543], ["O", "1a", 0.3778, 0.8229, 0.9667], ["O", "1a", 0.5118, 0.7703, 0.6611], ["O", "1a", 0.6045, 0.0475, 0.3353], ["O", "1a", 0.6259, 0.1647, 0.039], ["O", "1a", 0.6716, 0.6709, 0.3477], ["O", "1a", 0.7931, 0.5304, 0.8862], ["O", "1a", 0.8488, 0.8806, 0.8382], ["O", "1a", 0.8751, 0.3953, 0.5975], ["O", "1a", 0.9499, 0.8081, 0.1441]], "relaxed_in": "r²SCAN", "starting_structure": "a guess, made by putting other elements into another crystal's structure, and relaxing or resizing it with learned potentials"}, "ground_state": {"method": "r²SCAN", "program": "our DFT code", "energy_above_hull_meV_per_atom": 3, "magnetic_order": "none"}, "notes_on_the_results": {"notes": ["What a shell has below the lowest energy that is counted, as in the 2s bands of N, O and F, is left out, so its count can be short. That limit may run through a band here, so the marks and centres of As 4p and P 3p may depend on it."]}, "run_times": {"this_property": ["Our DFT code, r²SCAN single point with density of states (20 atoms, 72 k-points, 819-point k-mesh for the density of states): 88 s on 16 vCPUs (AMD EPYC)."]}}